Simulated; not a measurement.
{"series": "Single impacts of Ar at 50 eV on chlorinated monoclinic HfO₂(-111), with 2.3 terminal Cl and 6.9 bridging Cl per nm², along the normal", "what_changes": "the aim", "about": "These values are gathered from the members' own records, and the series may have further members that aren't given here. A pair of members is compared in the methods that have both. The methods disagree on it if two put it in opposite orders, each by more than any stated margin, and it's otherwise too close to tell if one is within that margin. Signs are counted likewise. A percentage is null where the mean size is within the margin. Agreement between methods doesn't show that they're right.", "quantities": [{"quantity": "the share of its energy that the projectile takes away, in %", "methods_and_checks": ["Each value is from one trajectory of a neutral atom into a slab at rest, by Born–Oppenheimer dynamics in VASP in the functional that is named. It hasn't been checked against measurements. The periodic cells are small, which can change what leaves and the damage. Such cells were tested against much larger ones with Ar, on a learned potential. Where either cell lost an atom off its top, both lost as many in about 70%. The counts of broken bonds differed by 28% of their mean. Bonds are judged by distance."], "members": [{"member": "a point 0.1 Å from the highest Hf atom", "note": "In r²SCAN: The Ar is reflected, and keeps 20.12 eV (40.2% of its energy). Nothing else leaves within 473 fs. No bond is left broken or new.", "r²SCAN": 40.2}, {"member": "a point 0.1 Å from the highest atom, which is Cl", "note": "In r²SCAN: The Ar hasn't left by the end, when it's 5.1 Å above the host's top, with 0.5 eV of kinetic energy. It's going up, with 0.3 eV along the normal. Knocked off the top: Cl. Knocked clear, but too slow to get away: Cl. The computing time ran out before the impact was over, so the slab wasn't relaxed. The run in r²SCAN was stopped early, at 272 fs. Its own record lists a doubt."}, {"member": "a point 0.1 Å from the middle of the widest gap between the top atoms", "note": "In r²SCAN: The Ar hasn't left by the end, when it's 0.9 Å beneath the host's top, with 0.4 eV of kinetic energy. Once relaxed it lies 0.9 Å beneath the host's top, 2.46 Å from the nearest O. Nothing leaves within 337 fs. Once relaxed, atoms of the slab that have moved by over 1 Å: 1 Hf, 1 Cl and 5 O (the deepest began 4.8 Å beneath the host's top), of which 4 took a like atom's place. The furthest move is 3.55 Å. Bonds between its remaining atoms that are broken: 12 Hf–O. New ones: 10 Hf–O (1.99 to 2.37 Å). Its own record lists a doubt."}, {"member": "point 1 of an evenly scattered sequence", "note": "In r²SCAN: The Ar is reflected, and keeps 0.72 eV (1.4% of its energy). Nothing else leaves within 707 fs. No bond is left broken or new. Its own record lists a doubt.", "r²SCAN": 1.4}, {"member": "point 2 of an evenly scattered sequence", "note": "In r²SCAN: The Ar is reflected, and keeps 3.01 eV (6.0% of its energy). Nothing else leaves within 385 fs. Once relaxed, atoms of the slab that have moved by over 1 Å: 1 Hf and 3 Cl (the deepest began level with the host's top). The furthest move is 2.13 Å. Bonds between its remaining atoms that are broken: 2 Hf–O and 2 Hf–Cl. New ones: 3 Hf–Cl and 1 Hf–O (2.74 to 3.44 Å).", "r²SCAN": 6.0}]}, {"quantity": "the projectile's greatest depth beneath the host's highest atom, in Å", "methods_and_checks": ["Each value is from one trajectory of a neutral atom into a slab at rest, by Born–Oppenheimer dynamics in VASP in the functional that is named. It hasn't been checked against measurements."], "members": [{"member": "a point 0.1 Å from the highest Hf atom", "r²SCAN": -1.3}, {"member": "a point 0.1 Å from the highest atom, which is Cl", "note": "The run in r²SCAN was stopped early, at 272 fs. Its own record lists a doubt.", "r²SCAN": -2.96}, {"member": "a point 0.1 Å from the middle of the widest gap between the top atoms", "note": "Its own record lists a doubt.", "r²SCAN": 3.61}, {"member": "point 1 of an evenly scattered sequence", "note": "Its own record lists a doubt.", "r²SCAN": 1.04}, {"member": "point 2 of an evenly scattered sequence", "r²SCAN": -0.88}]}, {"quantity": "the greatest kinetic energy of any of the slab's atoms, in eV", "methods_and_checks": ["Each value is from one trajectory of a neutral atom into a slab at rest, by Born–Oppenheimer dynamics in VASP in the functional that is named. It hasn't been checked against measurements."], "members": [{"member": "a point 0.1 Å from the highest Hf atom", "r²SCAN": 21.4}, {"member": "a point 0.1 Å from the highest atom, which is Cl", "note": "The run in r²SCAN was stopped early, at 272 fs. Its own record lists a doubt.", "r²SCAN": 29.81}, {"member": "a point 0.1 Å from the middle of the widest gap between the top atoms", "note": "Its own record lists a doubt.", "r²SCAN": 21.55}, {"member": "point 1 of an evenly scattered sequence", "note": "Its own record lists a doubt.", "r²SCAN": 17.26}, {"member": "point 2 of an evenly scattered sequence", "r²SCAN": 32.55}]}, {"quantity": "the potential energy at the step with the greatest force on the projectile, in eV", "methods_and_checks": ["Single points in VASP on structures from one r²SCAN trajectory for each member, counted from the slab at rest and the projectile far away. All the methods share those structures, and what an impact leaves is partly chance, so their agreement doesn't make a jump between members a trend. No such energy has been checked against a measurement."], "members": [{"member": "a point 0.1 Å from the highest Hf atom", "r²SCAN": 39.32, "r²SCAN+rVV10": 39.11, "PBEsol": 37.94, "RPBE": 40.14}, {"member": "a point 0.1 Å from the highest atom, which is Cl", "note": "The run in r²SCAN was stopped early, at 272 fs. Its own record lists a doubt.", "r²SCAN": 24.95, "r²SCAN+rVV10": 24.8, "PBEsol": 23.79, "RPBE": 25.05}, {"member": "a point 0.1 Å from the middle of the widest gap between the top atoms", "note": "Its own record lists a doubt.", "r²SCAN": 20.1, "r²SCAN+rVV10": 19.83, "PBEsol": 18.68, "RPBE": 20.8}, {"member": "point 1 of an evenly scattered sequence", "note": "Its own record lists a doubt.", "r²SCAN": 20.41, "r²SCAN+rVV10": 20.14, "PBEsol": 19.07, "RPBE": 21.22}, {"member": "point 2 of an evenly scattered sequence", "r²SCAN": 22.08, "r²SCAN+rVV10": 21.88, "PBEsol": 20.98, "RPBE": 22.39}], "agreement": {"margin": 0.2, "all methods": {"on_each_member's_sign": {"agree": 5, "disagree": 0}, "on_each_pair's_order": {"agree": 10, "disagree": 0}}, "r²SCAN+rVV10 against r²SCAN": {"on_each_member's_sign": {"agree": 5, "disagree": 0}, "on_each_pair's_order": {"agree": 10, "disagree": 0}, "mean_difference": -0.22, "mean_absolute_difference_as_percent_of_the_mean_size": 0.9, "mean_absolute_difference_in_changes_between_members_as_percent_of_their_mean_size": 0.7}, "PBEsol against r²SCAN": {"on_each_member's_sign": {"agree": 5, "disagree": 0}, "on_each_pair's_order": {"agree": 10, "disagree": 0}, "mean_difference": -1.28, "mean_absolute_difference_as_percent_of_the_mean_size": 5.0, "mean_absolute_difference_in_changes_between_members_as_percent_of_their_mean_size": 2.0}, "RPBE against r²SCAN": {"on_each_member's_sign": {"agree": 5, "disagree": 0}, "on_each_pair's_order": {"agree": 10, "disagree": 0}, "mean_difference": 0.548, "mean_absolute_difference_as_percent_of_the_mean_size": 2.2, "mean_absolute_difference_in_changes_between_members_as_percent_of_their_mean_size": 4.5}}}, {"quantity": "the lasting energy of the relaxed slab and of all that left it, in eV", "methods_and_checks": ["Single points in VASP on structures from one r²SCAN trajectory for each member, counted from the slab at rest and the projectile far away. All the methods share those structures, and what an impact leaves is partly chance, so their agreement doesn't make a jump between members a trend. No such energy has been checked against a measurement. The periodic cells are small, which can change what leaves and the damage. Such cells were tested against much larger ones with Ar, on a learned potential. Where either cell lost an atom off its top, both lost as many in about 70%. The counts of broken bonds differed by 28% of their mean. Bonds are judged by distance."], "members": [{"member": "a point 0.1 Å from the highest Hf atom", "note": "No bond is left broken or new."}, {"member": "a point 0.1 Å from the highest atom, which is Cl", "note": "It's left out, since something that couldn't get away along the normal was taken out. The run in r²SCAN was stopped early, at 272 fs. Its own record lists a doubt."}, {"member": "a point 0.1 Å from the middle of the widest gap between the top atoms", "note": "Its own record lists a doubt.", "r²SCAN": 6.28, "r²SCAN+rVV10": 6.2, "PBEsol": 5.92, "RPBE": 6.25}, {"member": "point 1 of an evenly scattered sequence", "note": "No bond is left broken or new. Its own record lists a doubt."}, {"member": "point 2 of an evenly scattered sequence", "r²SCAN": 2.12, "r²SCAN+rVV10": 2.28, "PBEsol": 2.07, "RPBE": 1.14}], "agreement": {"margin": 0.3, "all methods": {"on_each_member's_sign": {"agree": 2, "disagree": 0}, "on_each_pair's_order": {"agree": 1, "disagree": 0}}, "r²SCAN+rVV10 against r²SCAN": {"on_each_member's_sign": {"agree": 2, "disagree": 0}, "on_each_pair's_order": {"agree": 1, "disagree": 0}, "mean_difference": 0.04, "mean_absolute_difference_as_percent_of_the_mean_size": 2.9, "mean_absolute_difference_in_changes_between_members_as_percent_of_their_mean_size": 5.8}, "PBEsol against r²SCAN": {"on_each_member's_sign": {"agree": 2, "disagree": 0}, "on_each_pair's_order": {"agree": 1, "disagree": 0}, "mean_difference": -0.205, "mean_absolute_difference_as_percent_of_the_mean_size": 4.9, "mean_absolute_difference_in_changes_between_members_as_percent_of_their_mean_size": 7.5}, "RPBE against r²SCAN": {"on_each_member's_sign": {"agree": 2, "disagree": 0}, "on_each_pair's_order": {"agree": 1, "disagree": 0}, "mean_difference": -0.505, "mean_absolute_difference_as_percent_of_the_mean_size": 12.0, "mean_absolute_difference_in_changes_between_members_as_percent_of_their_mean_size": 22.8}}}]}